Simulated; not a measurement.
{"series": "Adsorption of the compounds MCl3 on bare monoclinic ZrO₂(-111), beyond DFT", "what_changes": "the central atom M", "about": "These values are gathered from the members' own records, and the series may have further members that aren't given here. A pair of members is compared in the methods that have both. The methods disagree on it if two put it in opposite orders, each by more than any stated margin, and it's otherwise too close to tell if one is within that margin. Signs are counted likewise. A percentage is null where the mean size is within the margin. Agreement between methods doesn't show that they're right.", "quantities": [{"quantity": "adsorption energy, in eV", "methods_and_checks": ["Plane-wave PAW DFT, with one adsorbate in a periodic slab's cell. A learned potential proposed the poses, r²SCAN+rVV10 relaxed the best, and the other functionals took its lowest structure, which they relaxed again on metals and left as it was elsewhere, so another form may be lower in them. Each value is for the lowest structure found in which the adsorbate stays whole, counted from the clean slab and the free adsorbate, and is negative for binding. A member that reacted in every start, or in effect in its lowest structure, is missing. Reactions weren't searched for and no barrier was calculated, so a member with no remark on a lower product may be only metastable too. Members can also differ in their cell, as each one's coverage shows, and unlike surfaces in their slab's thickness and in how fully they're ended. The methods beyond DFT are single points on r²SCAN+rVV10's structures. The RPA takes the whole slab and PBEsol's orbitals, and rSE adds renormalised single excitations. A CCSD(T)-corrected value is RPA+rSE's on the slab, or failing that r²SCAN+rVV10's, plus CCSD(T)'s difference from it on a capped cluster."], "members": [{"member": "BCl3", "note": "0.8 per nm²; B bonded to the surface's O at 1.37 Å; in r²SCAN+rVV10 its class is unchecked against measurements; in RPA+rSE its class is unchecked against measurements", "RPA+rSE": -2.73, "RPA": -2.64, "r²SCAN+rVV10": -2.87, "rev-vdW-DF2": -2.53, "RPBE-D3": -2.24, "HSE06-D3": -3.08, "ωB97M-V": -3.01}, {"member": "AlCl3", "note": "0.8 per nm²; Al bonded to the surface's O at 1.74 Å; counted from the monomer, though its vapour can be largely dimers; the search also met a lower product of a reaction, at -3.55 eV in r²SCAN+rVV10; in r²SCAN+rVV10 its class is unchecked against measurements; in RPA+rSE its class is unchecked against measurements", "RPA+rSE": -3.39, "RPA": -3.28, "r²SCAN+rVV10": -3.5, "rev-vdW-DF2": -3.09, "RPBE-D3": -2.88, "HSE06-D3": -3.73, "ωB97M-V": -3.61}], "agreement": {"margin": 0.05, "all methods": {"on_each_member's_sign": {"agree": 2, "disagree": 0}, "on_each_pair's_order": {"agree": 1, "disagree": 0}}, "RPA against RPA+rSE": {"on_each_member's_sign": {"agree": 2, "disagree": 0}, "on_each_pair's_order": {"agree": 1, "disagree": 0}, "mean_difference": 0.1, "mean_absolute_difference_as_percent_of_the_mean_size": 3.3, "mean_absolute_difference_in_changes_between_members_as_percent_of_their_mean_size": 3.0}, "r²SCAN+rVV10 against RPA+rSE": {"on_each_member's_sign": {"agree": 2, "disagree": 0}, "on_each_pair's_order": {"agree": 1, "disagree": 0}, "mean_difference": -0.125, "mean_absolute_difference_as_percent_of_the_mean_size": 4.1, "mean_absolute_difference_in_changes_between_members_as_percent_of_their_mean_size": 4.5}, "rev-vdW-DF2 against RPA+rSE": {"on_each_member's_sign": {"agree": 2, "disagree": 0}, "on_each_pair's_order": {"agree": 1, "disagree": 0}, "mean_difference": 0.25, "mean_absolute_difference_as_percent_of_the_mean_size": 8.2, "mean_absolute_difference_in_changes_between_members_as_percent_of_their_mean_size": 15.2}, "RPBE-D3 against RPA+rSE": {"on_each_member's_sign": {"agree": 2, "disagree": 0}, "on_each_pair's_order": {"agree": 1, "disagree": 0}, "mean_difference": 0.5, "mean_absolute_difference_as_percent_of_the_mean_size": 16.3, "mean_absolute_difference_in_changes_between_members_as_percent_of_their_mean_size": 3.0}, "HSE06-D3 against RPA+rSE": {"on_each_member's_sign": {"agree": 2, "disagree": 0}, "on_each_pair's_order": {"agree": 1, "disagree": 0}, "mean_difference": -0.345, "mean_absolute_difference_as_percent_of_the_mean_size": 11.3, "mean_absolute_difference_in_changes_between_members_as_percent_of_their_mean_size": 1.5}, "ωB97M-V against RPA+rSE": {"on_each_member's_sign": {"agree": 2, "disagree": 0}, "on_each_pair's_order": {"agree": 1, "disagree": 0}, "mean_difference": -0.25, "mean_absolute_difference_as_percent_of_the_mean_size": 8.2, "mean_absolute_difference_in_changes_between_members_as_percent_of_their_mean_size": 9.1}}}]}